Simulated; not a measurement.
{"formula": "Ag13Al5", "space_group": "Pm", "property": "plasma frequency and Fermi velocity", "method": {"name": "r²SCAN", "program": "The DFT code and BoltzTraP2 26.3.1", "known_error": "In our tests on 28 metals, its plasma frequencies missed the measured ones by 13% in the median and were mostly too high, most of all in the magnets Fe and FeSn, at 1.7 and 2.6 times the measured."}, "notes": ["BoltzTraP2 interpolated the bands from 10773 irreducible k-points. The sums over the Fermi surface are at 300 K, without spin–orbit coupling. The plasma frequency is Drude's, unscreened. All electrons are taken to have one mean free path λ, which isn't calculated. Correlations that make electrons heavier are left out."], "values": {"plasma_frequency_eV": 5.78, "rms_fermi_velocity_1e5_m_per_s": 9.85, "resistivity_times_mean_free_path_1e-16_ohm_m2": 15.2, "lowest_plasma_frequency_eV": 5.26, "highest_plasma_frequency_eV": 6.09, "resistivity_times_mean_free_path_along_best_axis_1e-16_ohm_m2": 14.4, "resistivity_times_mean_free_path_along_worst_axis_1e-16_ohm_m2": 16.5}, "structure": {"cell": {"a": 7.737, "b": 2.887, "c": 13.378, "beta": 89.99}, "sites": [["Ag", "1a", 0, 0, 0], ["Ag", "1a", 0.0017, 0, 0.3017], ["Ag", "1a", 0.0512, 0, 0.6547], ["Ag", "1a", 0.3556, 0, 0.3185], ["Ag", "1a", 0.5006, 0, 0.8013], ["Ag", "1a", 0.5078, 0, 0.5058], ["Ag", "1a", 0.5587, 0, 0.1479], ["Ag", "1b", 0.1635, 0.5, 0.474], ["Ag", "1b", 0.1698, 0.5, 0.8358], ["Ag", "1b", 0.217, 0.5, 0.1453], ["Ag", "1b", 0.6695, 0.5, 0.9663], ["Ag", "1b", 0.6797, 0.5, 0.3365], ["Ag", "1b", 0.7209, 0.5, 0.6538], ["Al", "1a", 0.3533, 0, 0.9856], ["Al", "1a", 0.8513, 0, 0.8187], ["Al", "1a", 0.8537, 0, 0.4853], ["Al", "1b", 0.3514, 0.5, 0.6504], ["Al", "1b", 0.8553, 0.5, 0.1528]], "relaxed_in": "r²SCAN", "starting_structure": "a guess, made by putting other elements into another crystal's structure, and relaxing or resizing it with learned potentials"}, "ground_state": {"method": "r²SCAN", "program": "dft", "energy_above_hull_meV_per_atom": 14, "magnetic_order": "none"}, "notes_on_the_results": {"notes": ["The plasma frequency is 6.09 eV at 15° from the normal to the ab plane, 5.95 at 15° from a and 5.26 along b, with a root mean square of 5.78. On their own k-mesh, these sums have 0.22 states per eV and atom at the Fermi level.", "The resistivity times λ is 14.4 × 10⁻¹⁶ Ω m² at 19° from the normal to the bc plane, 15.0 at 19° from c and 16.5 along b, with a harmonic mean of 15.2."]}, "run_times": {"this_property": ["r²SCAN single point with band energies, 40 runs (18 atoms, 160 k-points): from 51 s (bands at 72 k-points) to 5.1 min (bands at 478 k-points) on 16 vCPUs (Intel Xeon), summing to 94 min.", "BoltzTraP2, band interpolation and Boltzmann transport, 4 runs (18 atoms, 10 bands): from 11 s (200 irreducible k-points) to 17 s (1,360 irreducible k-points) on 4 vCPUs (AMD EPYC), summing to 54 s.", "BoltzTraP2, band interpolation and Boltzmann transport, 2 runs (18 atoms, 10 bands): 71 s (3,825 irreducible k-points) and 5.6 min (10,773 irreducible k-points) on 32 vCPUs (AMD EPYC).", "Together these used 29 vCPU-hours."]}}